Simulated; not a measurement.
{"formula": "Na4Si2Te5", "space_group": "P-1", "property": "Bader charges", "method": {"name": "r²SCAN+rVV10, with Bader's analysis of the density", "program": "our DFT code", "known_error": "In our tests on over 100 crystals, our DFT code's and VASP's mean charges of an element differed by 0.01 e in the median, and by about 0.3 e at most, in perchlorates, where our DFT code's match a calculation with all the electrons."}, "notes": ["Sites are numbered by element in the order of the structure's list, and are given only where an element's atoms differ by 0.05 e or more.", "A Bader charge is not an oxidation state: in a salt it's usually smaller, and in an alloy it also counts how the atoms share the space.", "Our own script averages the atoms' charges, and gives any maximum of the density on a bond between two like atoms of a non-metal or metalloid to those atoms.", "The values leave out spin–orbit coupling.", "The remaining notes are on the crystal's structure and ground state.", "The gap in r²SCAN+rVV10 is typically 20 to 30% too narrow, by our tests."], "structure": {"cell": {"a": 7.856, "b": 9.462, "c": 10.52, "alpha": 68.56, "beta": 70.47, "gamma": 68.08}, "sites": [["Na", "2i", 0.024, 0.2627, 0.4878], ["Na", "2i", 0.1829, 0.046, 0.0892], ["Na", "2i", 0.2245, 0.562, 0.0766], ["Na", "2i", 0.3803, 0.3642, 0.6928], ["Si", "2i", 0.3961, 0.7659, 0.6453], ["Si", "2i", 0.414, 0.9374, 0.7522], ["Te", "2i", 0.1114, 0.1505, 0.7827], ["Te", "2i", 0.1111, 0.6734, 0.7827], ["Te", "2i", 0.3127, 0.4593, 0.3769], ["Te", "2i", 0.3114, 0.9449, 0.4087], ["Te", "2i", 0.4867, 0.2304, 0.0255]], "relaxed_in": "r²SCAN+rVV10", "starting_structure": "a guess, made by putting other elements into another crystal's structure, and relaxing or resizing it with learned potentials"}, "values": {"mean_charges_e": {"Na": 0.85, "Si": 0.74, "Te": -0.97}, "charges_of_unlike_sites_e": {"Te1": -1.04, "Te2": -1.02, "Te3": -1.04, "Te4": -0.77, "Te5": -1.01}, "mean_basin_volumes_Å3": {"Na": 10.5, "Si": 16.4, "Te": 50.8}}, "ground_state": {"method": "r²SCAN+rVV10", "program": "our DFT code", "energy_above_hull_meV_per_atom": 0, "magnetic_order": "none"}, "run_times": {"this_property": ["Our DFT code, r²SCAN+rVV10 single point with Bader charges (22 atoms, 60 k-points): 33 s on 16 vCPUs (Intel Xeon)."]}}